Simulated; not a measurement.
{"formula": "FrTiTe2", "space_group": "C2/c", "property": "Bader charges", "method": {"name": "r²SCAN+rVV10, with Bader's analysis of the density", "program": "our DFT code", "known_error": "In our tests on over 100 crystals, our DFT code's and VASP's mean charges of an element differed by 0.01 e in the median, and by about 0.3 e at most, in perchlorates, where our DFT code's match a calculation with all the electrons."}, "notes": ["A Bader charge is not an oxidation state: in a salt it's usually smaller, and in an alloy it also counts how the atoms share the space.", "Our own script averages the atoms' charges, and gives any maximum of the density on a bond between two like atoms of a non-metal or metalloid to those atoms.", "The values leave out spin–orbit coupling.", "The remaining notes are on the crystal's structure and ground state.", "Nearly all the compounds of Fr from which the hull is built are copies of like elements' compounds, so a missing competing phase is likelier than usual.", "Without a U, the gap in r²SCAN+rVV10 of a compound with moments on an open d shell can be several times too narrow.", "r²SCAN+rVV10 can choose the wrong magnetic order, or give one to a crystal that really has none."], "caution": "The crystal's structure or ground state is in some doubt; see the notes after the results.", "structure": {"cell": {"a": 8.22, "b": 13.695, "c": 6.486, "beta": 113.11}, "sites": [["Fr", "4e", 0, 0.145, 0.25], ["Ti", "4e", 0, 0.5018, 0.25], ["Te", "8f", 0.199, 0.3908, 0.1023]], "relaxed_in": "r²SCAN+rVV10", "starting_structure": "a guess, made by putting other elements into another crystal's structure, with its cell estimated from like compounds, by learned potentials and a fit to DFT's volumes"}, "values": {"mean_charges_e": {"Fr": 0.8, "Ti": 1.38, "Te": -1.09}, "mean_basin_volumes_Å3": {"Fr": 46.3, "Ti": 13.6, "Te": 53.9}}, "ground_state": {"method": "r²SCAN+rVV10", "program": "our DFT code", "energy_above_hull_meV_per_atom": 0, "magnetic_order": "ferromagnetic", "kind_of_order_is_decided_in_this_method": false}, "notes_on_the_results": {"notes": ["The remaining notes are on the crystal's structure and ground state.", "The magnetic order is undecided, since the lowest states are too close to rank with confidence."]}, "run_times": {"this_property": ["Our DFT code, r²SCAN+rVV10 single point with Bader charges (8 atoms, 160 k-points, spin-polarised): 47 s on 16 vCPUs (Intel Xeon)."]}}